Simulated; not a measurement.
{"material": "amorphous Sb₂₄Ge₂₁Si₈Se₄₇", "family": "chalcogenide glasses", "design": {"Ge": 21, "As": 0, "Sb": 24, "Si": 8, "Ga": 0, "chalcogens": {"Se": 100}}, "nominal_atomic_percent": {"Sb": 24, "Ge": 21, "Si": 8, "Se": 47.0}, "method": "One small cell of this glass, which a learned potential quenched from the melt. r²SCAN-D3 in the DFT code relaxed the atoms without spin, in a cell whose volume the potential had set, and HSE06 was run on the result. A gap lies between a cell's highest filled and lowest empty levels at Γ. The gap without tail states leaves about four orbitals per hundred atoms out of each band. The formation energy is from the elements' crystals, with no correction. The quench is many orders of magnitude faster than any real melt's, and the glass has no hydrogen or pores, so a deposited film may be denser or lighter. This composition may crystallise or unmix when it is really melted. In tests r²SCAN-D3 lowered the potential's resting cells by 20 to 75 meV/atom, so the potential's structures are approximate.", "check_against_measurements": "None of these values has been checked against measurements.", "atoms_in_the_cell": {"Ge": 17, "Sb": 20, "Se": 38, "Si": 6}, "shows_crystalline_order": false, "formation_energy_ev_per_atom": -0.124, "r2scan_gap_ev": 0.285, "r2scan_gap_without_tail_states_ev": 1.191, "hse06_gap_ev": 0.428, "hse06_gap_without_tail_states_ev": 1.509, "relaxation": {"converged": true, "steps": 17, "energy_change_ev": -1.762, "largest_force_left_ev_per_angstrom": 0.065}, "structure_from_the_learned_potential": {"cubic_cell_side_angstrom": 13.427, "positions_angstrom": {"Ge": [[11.644, 0.603, 9.43], [5.119, 5.045, 8.619], [11.375, 0.934, 6.281], [4.386, 3.558, 1.97], [2.523, 1.815, 4.687], [9.246, 12.92, 5.8], [10.201, 1.12, 1.799], [2.234, 8.315, 9.582], [3.141, 10.7, 12.117], [6.618, 12.685, 4.103], [8.112, 0.721, 7.683], [1.093, 2.565, 12.137], [8.911, 3.669, 0.058], [10.776, 5.952, 10.655], [7.715, 10.636, 8.412], [1.07, 2.958, 1.232], [8.565, 4.842, 11.319]], "Sb": [[0.016, 6.178, 7.383], [7.963, 5.759, 5.013], [2.667, 8.412, 2.938], [1.602, 11.571, 4.959], [8.193, 7.414, 1.01], [6.422, 9.182, 4.525], [6.514, 3.293, 10.314], [3.744, 1.366, 8.968], [3.371, 6.096, 12.344], [8.168, 9.908, 10.987], [1.097, 4.955, 10.955], [9.04, 8.2, 3.871], [11.578, 3.519, 0.672], [10.158, 11.974, 11.112], [12.496, 5.99, 12.739], [7.33, 4.795, 1.914], [6.204, 8.656, 7.375], [3.301, 1.068, 11.843], [12.142, 9.85, 10.981], [2.374, 11.174, 2.162]], "Se": [[9.411, 1.721, 9.433], [4.509, 0.189, 5.425], [2.945, 3.821, 8.592], [5.573, 6.716, 4.452], [1.899, 8.469, 12.113], [4.756, 3.3, 12.308], [9.718, 10.953, 7.174], [10.402, 8.201, 9.794], [7.238, 6.695, 11.946], [8.582, 1.329, 13.322], [1.395, 0.345, 8.337], [3.413, 10.655, 9.487], [2.372, 4.991, 1.597], [4.442, 7.104, 10.028], [4.206, 3.762, 4.698], [11.726, 4.779, 8.789], [11.824, 12.845, 1.055], [12.271, 1.929, 11.566], [2.88, 1.433, 2.161], [5.875, 8.697, 1.03], [6.398, 11.622, 12.136], [13.212, 10.552, 8.511], [11.761, 7.675, 6.029], [6.504, 12.674, 8.657], [2.036, 8.963, 5.55], [10.353, 3.167, 6.061], [0.159, 7.781, 2.702], [7.095, 1.64, 3.416], [5.037, 12.131, 2.053], [11.164, 4.848, 2.959], [8.571, 11.336, 1.821], [0.513, 4.463, 5.395], [6.89, 2.741, 6.97], [11.236, 9.336, 0.196], [0.99, 12.045, 11.736], [7.999, 6.823, 7.507], [12.562, 10.924, 4.496], [12.541, 1.328, 4.081]], "Si": [[6.533, 10.866, 0.834], [12.03, 3.516, 4.587], [1.388, 11.8, 9.487], [10.301, 11.388, 0.232], [5.711, 2.1, 5.142], [13.262, 8.771, 4.709]]}}, "structure_relaxed_by_dft": {"cubic_cell_side_angstrom": 13.427, "positions_angstrom": {"Ge": [[11.457, 0.591, 9.584], [5.163, 5.109, 8.434], [11.333, 1.017, 6.236], [4.285, 3.14, 2.052], [2.418, 1.551, 4.746], [9.236, 12.983, 5.661], [10.1, 1.361, 1.941], [2.365, 8.216, 9.44], [3.032, 10.556, 11.973], [7.058, 12.562, 4.156], [8.109, 0.701, 7.547], [0.93, 2.546, 11.906], [8.902, 3.843, 0.179], [10.895, 5.931, 10.711], [7.772, 10.606, 8.289], [0.979, 2.912, 0.992], [8.605, 4.995, 11.385]], "Sb": [[0.038, 6.021, 7.576], [8.094, 5.905, 4.916], [3.334, 8.723, 3.427], [1.402, 11.856, 4.305], [7.927, 7.523, 1.174], [6.391, 9.237, 4.62], [6.545, 3.534, 10.273], [3.716, 1.243, 8.98], [3.59, 5.887, 12.435], [8.286, 9.907, 10.891], [1.224, 5.022, 11.031], [9.039, 8.452, 3.973], [11.614, 3.776, 0.891], [10.175, 12.004, 11.275], [12.576, 6.089, 12.837], [7.279, 4.886, 2.022], [6.222, 8.578, 7.437], [2.965, 0.857, 11.798], [12.157, 9.849, 11.261], [2.477, 10.885, 1.727]], "Se": [[9.34, 1.83, 9.287], [4.507, 13.415, 5.424], [3.011, 3.698, 8.717], [5.617, 6.711, 4.495], [1.735, 8.432, 11.86], [4.902, 3.563, 12.285], [9.72, 10.964, 6.958], [10.685, 8.179, 9.811], [7.434, 6.944, 11.948], [8.618, 1.501, 13.393], [1.452, 0.261, 8.067], [3.437, 10.678, 9.374], [2.352, 4.759, 1.582], [4.516, 6.935, 10.108], [4.168, 3.566, 4.624], [11.515, 4.754, 8.705], [11.448, 12.776, 1.588], [12.059, 1.982, 11.684], [2.369, 1.227, 2.136], [5.53, 8.661, 1.03], [6.256, 11.447, 11.876], [13.159, 10.477, 8.61], [12.049, 7.753, 6.151], [6.501, 12.613, 8.462], [2.151, 9.744, 5.807], [10.215, 3.221, 5.872], [1.005, 7.478, 3.267], [7.028, 1.488, 3.28], [4.73, 12.217, 1.731], [11.698, 5.205, 3.086], [8.186, 11.344, 1.712], [0.531, 4.103, 5.883], [6.792, 2.647, 6.915], [11.024, 9.279, 0.392], [1.081, 12.323, 11.55], [8.019, 6.79, 7.656], [12.524, 10.697, 4.174], [12.624, 1.457, 4.044]], "Si": [[6.203, 10.85, 0.62], [12.076, 3.598, 4.674], [1.385, 11.767, 9.286], [10.177, 11.361, 0.363], [5.687, 1.895, 5.068], [0.158, 8.805, 4.888]]}}, "run_times": ["a learned potential's quench at 0.5 K/ps in LAMMPS, 4 melts to a run, 4 runs (400 atoms): 4,452 to 5,730 s each on 4 vCPUs (AMD EPYC, Intel Xeon).", "a learned potential's quench of 6 small cells in LAMMPS (81 atoms): 245 s on 4 vCPUs (AMD EPYC).", "r²SCAN-D3 relaxation, 6 runs (78 to 83 atoms): 204 to 370 s each on 16 vCPUs (AMD EPYC, Intel Xeon).", "r²SCAN-D3 single point, 6 runs (78 to 83 atoms): 9 to 61 s each on 16 vCPUs (AMD EPYC, Intel Xeon).", "HSE06 single point, 6 runs (78 to 83 atoms): 27 to 50 s each on 16 vCPUs (AMD EPYC, Intel Xeon)."]}